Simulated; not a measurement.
{"formula": "Nb2VS4", "space_group": "C2/m", "property": "Bader charges", "method": {"name": "r²SCAN, with Bader's analysis of the density", "program": "our DFT code", "known_error": "In our tests on over 100 crystals, our DFT code's and VASP's mean charges of an element differed by 0.01 e in the median, and by about 0.3 e at most, in perchlorates, where our DFT code's match a calculation with all the electrons."}, "notes": ["Sites are numbered by element in the order of the structure's list, and are given only where an element's atoms differ by 0.05 e or more.", "A Bader charge is not an oxidation state: in a salt it's usually smaller, and in an alloy it also counts how the atoms share the space.", "Our own script averages the atoms' charges, and gives any maximum of the density on a bond between two like atoms of a non-metal or metalloid to those atoms.", "Electrons between the atoms, as in an electride, count as an atom's unless the density has a maximum there.", "The remaining notes are on the crystal's structure and ground state.", "Without a U, r²SCAN can turn an insulating sulfide or selenide with moments into a metal, as r²SCAN did GaV₄S₈ in our tests, though most such metals had no gap in HSE06 either.", "r²SCAN can give a metal moments that are too large, or that the real one lacks, and can choose the wrong order."], "structure": {"cell": {"a": 13.129, "b": 3.4, "c": 6.041, "beta": 115.59}, "sites": [["Nb", "4i", 0.2588, 0, 0.3161], ["V", "2a", 0, 0, 0], ["S", "4i", 0.1046, 0, 0.4435], ["S", "4i", 0.3644, 0, 0.021]], "relaxed_in": "r²SCAN", "starting_structure": "a guess, made by putting other elements into another crystal's structure, and relaxing or resizing it with learned potentials"}, "values": {"mean_charges_e": {"Nb": 1.48, "V": 1.4, "S": -1.09}, "charges_of_unlike_sites_e": {"S1": -1.04, "S2": -1.15}, "mean_basin_volumes_Å3": {"Nb": 13.1, "V": 10.2, "S": 21.3}}, "ground_state": {"method": "r²SCAN", "program": "our DFT code", "energy_above_hull_meV_per_atom": 33, "magnetic_order": "antiferromagnetic"}, "run_times": {"this_property": ["Our DFT code, r²SCAN single point with Bader charges (14 atoms, 392 k-points, spin-polarised): 42 s on 16 vCPUs (AMD EPYC)."]}}